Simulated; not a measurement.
{"material": "Pnma Sn₂S₃(001) on P-3m1 CaMg₂As₂(0001)", "family": "junctions of semiconductors and insulators", "design": {"substrate": "CaMg2As2", "film": "Sn2S3", "fit": 1}, "method": "One abrupt interface between two stoichiometric slabs in vacuum, at 0 K, with the film strained to the substrate. Each crystal was relaxed beforehand in r²SCAN+rVV10 in VASP. The learned potential PET-MAD ranked its faces and endings, and with D3 chose the arrangement, and but for a ferromagnet set the film's thinning and inner displacements and each slab's far face, which DFT holds as they are. r²SCAN+rVV10 in our DFT code (PAW, 480 eV, dipole correction) relaxed up to 6 Å on each side of the interface, and the same atoms of each slab alone, for up to three pairs of endings. The values are those of the pair with the highest work of separation less what its two cuts cost in the potential. Band edges are those of the unstrained bulk crystals in HSE06, plus any spin–orbit shift from r²SCAN in VASP, lined up by the atoms' potentials in each slab's middle, and followed to the interface along any field there.", "check_against_measurements": {"summary": "The valence offsets were compared with published measurements on 103 pairs, whatever face was measured, and the conduction offsets on 40, many of them derived from measured gaps. They were 0.91 and 0.93 eV off (root mean square). Half of the valence offsets were within 0.38 eV, but 19 missed by over 1 eV, and the worst by 3.9 eV. Sorted afterwards, those with a face that is said to be made neutral by a partly filled plane, or with a warning of a field, did no better than predicting no change, and those with a gap of over 6 eV were about 1.2 eV off. The work and the dipole are unchecked. About a fifth of the library was added after this comparison: most of its magnets, ordered alloys and semimetals, every crystal of over 24 atoms, and those with Pr, Nd or a noble gas.", "properties": {"valence offset": {"bar": "missed, with a mean error in a change of 0.92 eV, against a bar of 0.35 and 1.76 for predicting no change", "least_change_taken_as_resolved": "0.95 eV"}, "conduction offset": {"bar": "missed, with a mean error in a change of 0.70 eV, against a bar of 0.35 and 1.42 for predicting no change", "least_change_taken_as_resolved": "0.95 eV"}}}, "warnings": ["Nothing tests whether the two crystals would react, or whether this interface could be grown. Other faces, endings or oxygen contents can give very different values."], "substrate": {"formula": "CaMg2As2", "space_group": "P-3m1", "lattice_lengths_A": [4.335, 4.335, 7.099], "face": "(0001)", "cells_in_the_ending": 1, "outer_planes_before_relaxing": "Mg, As at 0.8 Å, Ca at 2.6 Å", "hse06_gap_eV": 1.84, "spin_orbit_coupling_included": true, "bare_ionisation_energy_eV": 3.96, "bare_electron_affinity_eV": 2.11}, "film": {"formula": "Sn2S3", "space_group": "Pnma", "lattice_lengths_A": [8.954, 3.755, 14.103], "face": "(001)", "cells_in_the_ending": 1, "outer_planes_before_relaxing": "S, Sn at 0.6 Å, S at 1.5 Å, Sn at 2.3 Å", "hse06_gap_eV": 1.22, "spin_orbit_coupling_included": true, "bare_ionisation_energy_eV": 5.58, "bare_electron_affinity_eV": 4.35}, "fit": "2 cells of Sn₂S₃(001) on 4 of CaMg₂As₂(0001), with [010] along [1-100], in 65.1 Å² and 140 atoms; the film is strained by +0.0% and −3.2% in the plane and +1.8% along its normal", "values": {"valence_offset_eV": -0.79, "conduction_offset_eV": -1.4, "work_of_separation_J_per_m2": 0.49, "shortest_distance_across_A": 2.51, "interface_dipole_eV": 0.84, "alignment": "staggered (type II), with the lower conduction edge in Sn₂S₃ and the higher valence edge in CaMg₂As₂"}, "standard_errors": {}, "definitions": {"valence_offset_eV": "The film's valence edge less the substrate's.", "conduction_offset_eV": "The film's conduction edge less the substrate's.", "work_of_separation_J_per_m2": "The energy to part the interface into two relaxed slabs, with the film still strained.", "shortest_distance_across_A": "The shortest distance between an atom of the substrate and one of the film.", "interface_dipole_eV": "How far joining raises the film's levels against the substrate's, from where a common vacuum level puts them."}, "search": ["the learned potential PET-MAD, with D3's dispersion, relaxed 32 placings, and has a work of separation of 0.59 J/m² for this one", "CaMg₂As₂ ends, before relaxing and in one cell of its face, in Mg, As at 0.8 Å, Ca at 2.6 Å", "Sn₂S₃ ends, before relaxing and in one cell of its face, in S, Sn at 0.6 Å, S at 1.5 Å, Sn at 2.3 Å"], "other_endings": [], "bonding": "shortest distance across 2.51 Å (S–Mg, the film's atom first); contacts within 1.17 times their covalent radii and 0.7 Å of both atoms' shortest: S–Mg 3.1 per nm² at 2.51–2.54 Å, Sn–As 1.5 per nm² at 2.93 Å, Sn–Mg 1.5 per nm² at 3.06 Å", "structure": {"cell_A": [[0.0, 7.509, 0.0], [-8.671, 0.0, 0.0], [0.0, 0.0, 64.0]], "symbols": "Mg As Ca As Mg Mg As Ca As Mg Mg As Ca As Mg Mg As Ca As Mg Mg As Ca As Mg Mg As Ca As Mg Mg As Ca As Mg Mg As Ca As Mg Mg As Ca As Mg Mg As Ca As Mg Mg As Ca As Mg Mg As Ca As Mg S Sn S Sn S S Sn S Sn S S Sn S Sn S S Sn S Sn S S Sn S Sn S S Sn S Sn S S Sn S Sn S S Sn S Sn S S Sn S Sn S S Sn S Sn S S Sn S Sn S S Sn S Sn S S Sn S Sn S S Sn S Sn S S Sn S Sn S S Sn S Sn S", "substrate_atoms": 60, "positions_from_the_learned_potential_A": [[-2.17, 1.26, 7.51], [-4.34, 2.51, 8.13], [-4.33, 0.0, 9.96], [-2.17, 1.25, 11.71], [-4.34, 2.5, 12.53], [-2.17, 1.25, 14.43], [-4.34, 2.5, 15.25], [-4.34, -0.0, 17.03], [-2.17, 1.25, 18.81], [-4.34, 2.5, 19.63], [-2.17, 1.25, 21.53], [-4.33, 2.5, 22.32], [-4.31, 7.49, 24.13], [-2.11, 1.25, 25.97], [-4.32, 2.47, 26.57], [-4.34, 5.01, 7.51], [-6.5, 6.26, 8.13], [-6.5, 3.76, 9.96], [-4.34, 5.01, 11.71], [-6.5, 6.26, 12.53], [-4.34, 5.01, 14.43], [-6.5, 6.26, 15.25], [-6.5, 3.75, 17.03], [-4.34, 5.01, 18.81], [-6.5, 6.26, 19.63], [-4.34, 5.01, 21.53], [-6.5, 6.26, 22.32], [-6.51, 3.77, 24.1], [-4.37, 5.01, 26.02], [-6.63, 6.29, 26.55], [-6.51, 1.26, 7.51], [-0.0, 2.51, 8.13], [-8.67, 0.0, 9.96], [-6.5, 1.25, 11.71], [0.0, 2.5, 12.53], [-6.5, 1.25, 14.43], [0.0, 2.5, 15.25], [0.0, 0.0, 17.03], [-6.5, 1.25, 18.81], [0.0, 2.5, 19.63], [-6.5, 1.25, 21.53], [-0.0, 2.5, 22.31], [-0.02, 0.02, 24.1], [-6.47, 1.26, 25.72], [-8.58, 2.54, 26.72], [-0.0, 5.01, 7.51], [-2.17, 6.26, 8.13], [-2.16, 3.76, 9.96], [-8.67, 5.01, 11.71], [-2.17, 6.26, 12.53], [0.0, 5.01, 14.43], [-2.17, 6.26, 15.25], [-2.17, 3.75, 17.03], [0.0, 5.01, 18.81], [-2.17, 6.26, 19.63], [0.0, 5.01, 21.53], [-2.17, 6.26, 22.32], [-2.16, 3.73, 24.13], [-0.05, 4.99, 25.73], [-2.14, 6.24, 26.63], [-3.02, 2.99, 56.49], [-1.33, 1.11, 55.77], [-5.85, 1.11, 54.99], [-4.22, 2.99, 54.29], [-8.52, 2.99, 53.42], [-2.63, 1.11, 53.48], [-6.95, 1.11, 52.67], [-5.32, 2.99, 51.95], [-1.13, 2.97, 51.05], [-8.07, 1.12, 50.41], [-3.73, 1.11, 49.31], [-5.45, 2.97, 48.67], [-1.01, 2.99, 47.79], [-2.64, 1.11, 47.04], [-6.93, 1.11, 46.29], [-4.18, 2.98, 46.25], [-8.48, 2.99, 45.5], [-1.43, 1.1, 44.75], [-5.66, 1.12, 43.87], [-7.38, 2.98, 43.23], [-3.05, 2.99, 42.12], [-1.32, 1.12, 41.49], [-5.76, 1.11, 40.61], [-4.15, 2.99, 39.85], [-8.51, 2.99, 39.1], [-2.6, 1.12, 39.07], [-6.96, 1.11, 38.32], [-5.34, 2.99, 37.56], [-1.13, 2.97, 36.69], [-8.07, 1.12, 36.06], [-3.73, 1.11, 34.96], [-5.45, 2.97, 34.31], [-0.96, 2.99, 33.42], [-2.59, 1.11, 32.71], [-6.9, 1.12, 31.86], [-4.15, 2.98, 31.91], [-8.54, 2.99, 31.12], [-1.46, 1.09, 30.36], [-5.56, 1.17, 29.6], [-7.31, 3.02, 28.92], [-3.02, 6.74, 56.49], [-1.33, 4.87, 55.77], [-5.85, 4.87, 54.99], [-4.22, 6.74, 54.29], [-8.52, 6.74, 53.42], [-2.63, 4.87, 53.48], [-6.95, 4.87, 52.67], [-5.32, 6.74, 51.95], [-1.13, 6.73, 51.05], [-8.07, 4.87, 50.41], [-3.73, 4.87, 49.31], [-5.45, 6.73, 48.67], [-1.01, 6.75, 47.79], [-2.64, 4.86, 47.04], [-6.93, 4.86, 46.29], [-4.18, 6.74, 46.25], [-8.48, 6.74, 45.5], [-1.43, 4.86, 44.75], [-5.66, 4.87, 43.87], [-7.38, 6.73, 43.23], [-3.05, 6.74, 42.12], [-1.32, 4.88, 41.49], [-5.76, 4.86, 40.61], [-4.15, 6.75, 39.85], [-8.51, 6.74, 39.1], [-2.6, 4.87, 39.07], [-6.96, 4.86, 38.32], [-5.34, 6.75, 37.56], [-1.13, 6.73, 36.69], [-8.07, 4.87, 36.06], [-3.73, 4.87, 34.96], [-5.45, 6.73, 34.31], [-0.97, 6.75, 33.44], [-2.6, 4.87, 32.71], [-6.95, 4.86, 31.94], [-4.16, 6.73, 31.88], [-8.52, 6.74, 31.16], [-1.47, 4.9, 30.34], [-5.45, 4.86, 29.74], [-7.14, 6.74, 28.96]], "relaxed_positions_A": [[-2.17, 1.26, 7.51], [-4.34, 2.51, 8.13], [-4.33, 0.0, 9.96], [-2.17, 1.25, 11.71], [-4.34, 2.5, 12.53], [-2.17, 1.25, 14.43], [-4.34, 2.5, 15.25], [-4.34, 0.0, 17.03], [-2.17, 1.25, 18.81], [-4.34, 2.5, 19.63], [-2.17, 1.25, 21.53], [-4.34, 2.5, 22.36], [-4.28, 7.49, 24.15], [-2.05, 1.24, 25.95], [-4.14, 2.55, 26.55], [-4.34, 5.01, 7.51], [-6.5, 6.26, 8.13], [-6.5, 3.76, 9.96], [-4.34, 5.01, 11.71], [-6.5, 6.26, 12.53], [-4.34, 5.01, 14.43], [-6.5, 6.26, 15.25], [-6.5, 3.75, 17.03], [-4.34, 5.01, 18.81], [-6.5, 6.26, 19.63], [-4.34, 5.01, 21.53], [-6.49, 6.27, 22.36], [-6.5, 3.78, 24.12], [-4.35, 5.06, 26.09], [-6.66, 6.2, 26.59], [-6.51, 1.26, 7.51], [-0.0, 2.51, 8.13], [-8.67, 0.0, 9.96], [-6.5, 1.25, 11.71], [0.0, 2.5, 12.53], [-6.5, 1.25, 14.43], [0.0, 2.5, 15.25], [0.0, 0.0, 17.03], [-6.5, 1.25, 18.81], [0.0, 2.5, 19.63], [-6.5, 1.25, 21.53], [0.01, 2.5, 22.33], [-0.02, 0.0, 24.1], [-6.4, 1.27, 25.97], [-8.63, 2.6, 26.74], [-0.0, 5.01, 7.51], [-2.17, 6.26, 8.13], [-2.16, 3.76, 9.96], [-8.67, 5.01, 11.71], [-2.17, 6.26, 12.53], [0.0, 5.01, 14.43], [-2.17, 6.26, 15.25], [-2.17, 3.75, 17.03], [0.0, 5.01, 18.81], [-2.17, 6.26, 19.63], [0.0, 5.01, 21.53], [-2.17, 6.26, 22.33], [-2.14, 3.74, 24.08], [-0.06, 5.0, 25.7], [-2.1, 6.25, 26.68], [-3.09, 2.97, 56.52], [-1.4, 1.09, 55.8], [-5.92, 1.09, 55.02], [-4.3, 2.97, 54.32], [-8.6, 2.97, 53.46], [-2.7, 1.09, 53.51], [-7.02, 1.09, 52.7], [-5.39, 2.97, 51.98], [-1.2, 2.96, 51.08], [-8.15, 1.1, 50.44], [-3.8, 1.09, 49.34], [-5.53, 2.95, 48.7], [-1.09, 2.97, 47.82], [-2.71, 1.09, 47.07], [-7.01, 1.09, 46.32], [-4.26, 2.97, 46.28], [-8.55, 2.97, 45.53], [-1.51, 1.08, 44.78], [-5.73, 1.1, 43.9], [-7.46, 2.96, 43.26], [-3.12, 2.97, 42.15], [-1.39, 1.1, 41.52], [-5.84, 1.09, 40.64], [-4.22, 2.98, 39.88], [-8.58, 2.97, 39.13], [-2.67, 1.1, 39.11], [-7.04, 1.09, 38.35], [-5.41, 2.97, 37.59], [-1.2, 2.96, 36.72], [-8.15, 1.1, 36.09], [-3.8, 1.09, 34.99], [-5.53, 2.95, 34.34], [-1.07, 2.98, 33.5], [-2.68, 1.09, 32.73], [-6.96, 1.1, 31.96], [-4.22, 2.97, 31.93], [-8.53, 2.93, 31.25], [-1.48, 1.07, 30.44], [-5.71, 1.22, 28.82], [-7.47, 3.08, 28.95], [-3.09, 6.73, 56.52], [-1.4, 4.85, 55.8], [-5.92, 4.85, 55.02], [-4.3, 6.72, 54.32], [-8.6, 6.72, 53.46], [-2.7, 4.85, 53.51], [-7.02, 4.85, 52.7], [-5.39, 6.72, 51.98], [-1.2, 6.71, 51.08], [-8.15, 4.85, 50.44], [-3.8, 4.85, 49.34], [-5.53, 6.71, 48.7], [-1.09, 6.73, 47.82], [-2.71, 4.84, 47.07], [-7.01, 4.84, 46.32], [-4.26, 6.72, 46.28], [-8.55, 6.72, 45.53], [-1.51, 4.84, 44.78], [-5.73, 4.85, 43.9], [-7.46, 6.71, 43.26], [-3.12, 6.72, 42.15], [-1.39, 4.86, 41.52], [-5.84, 4.84, 40.64], [-4.22, 6.73, 39.88], [-8.58, 6.72, 39.13], [-2.67, 4.85, 39.11], [-7.04, 4.84, 38.35], [-5.41, 6.73, 37.59], [-1.2, 6.71, 36.72], [-8.15, 4.85, 36.09], [-3.8, 4.85, 34.99], [-5.53, 6.71, 34.34], [-1.07, 6.72, 33.52], [-2.68, 4.85, 32.73], [-6.98, 4.84, 32.01], [-4.24, 6.72, 31.91], [-8.51, 6.76, 31.3], [-1.44, 4.88, 30.45], [-5.48, 4.86, 29.79], [-7.23, 6.7, 28.98]], "largest_force_eV_per_A": 0.068}, "run_times": ["structure search with the learned potential PET-MAD and D3 (140 atoms): 174 s on 16 vCPUs (AMD EPYC).", "r²SCAN+rVV10 potentials and edges of a bulk crystal in our DFT code, 2 runs (5 to 20 atoms): 8 to 20 s each on 16 vCPUs (AMD EPYC).", "HSE06 band edges of a bulk crystal in our DFT code (5 atoms): 8 s on 16 vCPUs (AMD EPYC).", "HSE06 band edges of a bulk crystal in our DFT code (20 atoms): 7 s on 60 vCPUs (AMD EPYC).", "r²SCAN+rVV10 relaxation of a slab in our DFT code, 3 runs (60 to 140 atoms): 22 to 581 s each on 16 vCPUs (AMD EPYC, Intel Xeon).", "r²SCAN+rVV10 single point of a slab in our DFT code, 3 runs (60 to 140 atoms): 70 to 331 s each on 16 vCPUs (AMD EPYC, Intel Xeon)."]}